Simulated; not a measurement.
{"formula": "CaNiAu", "space_group": "Imma", "property": "orbital make-up of the electronic states", "method": {"name": "r²SCAN, with Löwdin's projections of the states", "program": "our DFT code", "known_error": "In our tests on 61 crystals, our DFT code and VASP agreed within 0.05 eV on a centre and 1 point on a share nine times in ten, but another choice of orbitals often changes a share by 10 to 60% of itself, and typically moves a centre by 0.1 eV, or by 0.3 for an early metal's d and 0.7 for a metal's p."}, "notes": ["Our DFT code projects the states on free atoms' orbitals, made orthogonal by Löwdin's method, and our own script averages over energy, so counts and shares are approximate.", "A shell's centre is the mean energy of the middle 80% of its filled states, over all its element's atoms, and its marks are the means around their 10% and 90% points. Its count includes its share of the bonds, so a formally empty shell has one too.", "Energies are from the Fermi level, and states are counted down to −12 eV. A shell may have gaps between its marks, so its centre is a mean and needn't be a level. Weight in a distant band can pull a mark far out, and the centre too.", "Densities of states are of both spins, and are converged to about 5%, except beside narrow peaks and in dips. Those at the Fermi level are averaged over about 0.1 eV, so beside a steep edge they take in its tail.", "The rest of the states lies in shells that aren't named, such as most elements' outer s, or in no orbital, as between the atoms. Most metals' empty p shells aren't projected on, so their neighbours' counts and shares take in part of that weight.", "The empty d shell of Ca is projected on for the shares, and not for the counts.", "The d shell of Ca is wide enough to take in part of the neighbours' states, so its weight at the Fermi level can be too high.", "These states are calculated without spin–orbit coupling, which would split Au 5d."], "structure": {"cell": {"a": 5.628, "b": 5.225, "c": 7.32}, "sites": [["Ca", "4e", 0, 0.25, 0.6346], ["Ni", "4a", 0, 0, 0], ["Au", "4c", 0.25, 0.25, 0.25]], "relaxed_in": "r²SCAN", "starting_structure": "a guess, made by putting other elements into a known structure and scaling its cell"}, "values": {"filled_shells": {"Ni 3d": {"electrons_per_atom": 9.0, "centre_eV": -1.33, "lower_mark_eV": -2.5, "upper_mark_eV": -0.6}, "Au 5d": {"electrons_per_atom": 9.7, "centre_eV": -5.17, "lower_mark_eV": -6.1, "upper_mark_eV": -3.6}}, "states_at_the_fermi_level_per_eV_per_atom": 0.39, "mean_states_per_eV_per_atom_in_ranges_from_the_fermi_level": {"−1.5 to 0 eV": 1.49, "−0.3 to 0 eV": 0.59, "0 to 0.3 eV": 0.39, "0 to 1.5 eV": 0.52}, "shares_at_the_fermi_level_percent": {"Ni 3d": 40, "Ca 3d": 15, "Au 5d": 7, "the rest": 38}, "states_at_the_fermi_level_per_eV_per_atom_of_its_element": {"Ca 3d": 0.18, "Ni 3d": 0.47, "Au 5d": 0.079}}, "ground_state": {"method": "r²SCAN", "program": "our DFT code", "energy_above_hull_meV_per_atom": 132, "magnetic_order": "none"}, "notes_on_the_results": {"notes": ["Within 1.5 eV of the Fermi level the density of states, per eV and atom and averaged over about 0.1 eV, is highest (3.28) at −1.10 eV. It stays above half of that from −1.83 to −0.88 eV, which reaches beyond those 1.5 eV. Within 1.5 eV of the Fermi level it is lowest (0.36) at +0.10 eV."]}, "run_times": {"this_property": ["Our DFT code, r²SCAN single point with density of states, 2 runs (6 atoms, 9×9×9 k-mesh, 17×17×17 k-mesh for the density of states): 20 to 28 s each on 16 vCPUs (AMD EPYC).", "Of these, the runs added for the analysis of the shells (methods run: r²SCAN) used 5.3 vCPU-minutes.", "Of these, the runs added for the analysis of the Fermi level (methods run: r²SCAN) used 7.5 vCPU-minutes.", "A calculation may also rest on runs that weren't added for it."]}}